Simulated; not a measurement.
{"title": "I dissolved in Ni, between its sites and at its vacancies", "series": ["I in elemental metals, at vacancies", "I in elemental metals, between the sites", "Light impurities in Ni, at vacancies", "Light impurities in Ni, between the sites"], "method": "Plane-wave PAW DFT in VASP 6.6.1, in a neutral periodic cell of the ideal crystal, of fixed size, with no spin–orbit coupling. The crystal is treated as wholly ferromagnetic, even above its Curie point, and RPBE leads since r²SCAN overstates such metals' magnetism. No other magnetic order was tried. The learned potentials PET-OMat-S 1.0 and PET-MAD-S 1.6 proposed structures and shaped the optimiser's steps, and give none of the values. RPBE relaxed them with quicker settings: a coarse 2×2×2 k-mesh, a smearing of 0.2 eV, a cutoff of 400 eV, and softer PAW datasets, some with fewer semicore shells. Those also gave the guest's force constants, by central differences with the host held still. Its final energies are single points at 500 eV, with the recommended or harder datasets, on a 6×6×6 mesh in the coarse mesh's density (Harris's energy), extrapolated from a smearing of 0.1 eV to none. For those each structure was given any symmetry that it had within 0.1 Å, and stretched to those datasets' lattice, which was relaxed at 800 eV. r²SCAN and PBEsol gave single points at those structures on the coarse mesh, stretched to each one's own lattice, and take RPBE's correction for the mesh and its force constants. Each relaxed its own gases and elements.", "search": "Each potential relaxed the guest from starts all over the crystal and within 2.8 Å of each vacancy, and shook the lowest forms. RPBE screened the unlike low ones by single points, and relaxed the likeliest. A lower form can be missed, and the guest meets no other defect or guest. Twenty random cases were searched again, harder and from another seed but with the same potentials. They gave no lower interstitial, and one trap that was 0.04 eV lower. ", "definitions": "A solution energy is that of putting one guest atom in the crystal, in the lowest form found, and is positive where that costs energy. It's static unless it has the zero-point energies, of the guest and the gas alone. At a vacancy the guest may take the empty site or lie beside it, and the removed atom joins the host. A binding energy is that gained when an interstitial guest meets a vacancy that is already there. A solubility is the guests per host atom in equilibrium with 1 bar of each named gas, for an ideal gas and guests that don't meet. Above about −2 it only says how far the guest's activity must fall for the solution to be dilute, and any compound that the guest forms with the host would cap it. Values at a temperature count the guest's own harmonic vibrations and its equivalent places, but not the host's vibrations, expansion, melting or changes of phase, which can be worth a decade or two. A relaxation volume is the defect's swelling of the crystal at a fixed shape: the rise in the cell's pressure times its volume, over the bulk modulus for an even scaling of the perfect crystal. A free crystal's can differ much where the crystal is anisotropic or its atoms shift under pressure, and a small one even in sign. The strain energy is roughly what the even swelling would release, and hasn't been taken off.", "known_errors": "We found no sound measurement for this sort of guest and host, so these values are unchecked. In tests, a still finer mesh moved solution and binding energies by up to 0.07 eV (6%) in eight cases, harder datasets at 600 eV by up to 0.04 eV (1%) in six, and a self-consistent density moved five solution energies by up to 0.03 eV (1%). Seventeen metals' vacancies were within 3% of a second program's. The fine mesh's own correction can be 0.6 eV (20 to 60%), so the other methods, which borrow it, aren't wholly independent. The cell's size wasn't tested. Relaxation volumes come from the coarse mesh, and were up to 12% off for five interstitials, and probably about 20% for copper's vacancy, though one doubtful test gave 50%.", "doubts": ["Some of these results are doubtful; see the notes after them."], "host": {"name": "Ni", "structure": "face-centred cubic", "space_group": "Fm-3m (225)", "RPBE lattice constants, Å": [3.554, 3.554, 3.554], "RPBE bulk modulus, under a uniform stretch with no relaxation, GPa": 175, "supercell": "108 sites, about 10 Å or more from their images", "moment, μB per atom": {"RPBE": 0.66, "r²SCAN": 0.73, "PBEsol": 0.61}}, "forms": {"as an interstitial": {"solution energy, eV": {"from I₂ gas": {"static": {"RPBE": 6.78, "r²SCAN": 7.75, "PBEsol": 6.58}, "with zero-point energies": {"RPBE": 6.8, "r²SCAN": 7.77, "PBEsol": 6.6}}, "from HI, leaving H₂": {"static": {"RPBE": 6.82, "r²SCAN": 7.83, "PBEsol": 6.67}, "with zero-point energies": {"RPBE": 6.84, "r²SCAN": 7.85, "PBEsol": 6.68}}}, "agreement": "RPBE, r²SCAN and PBEsol put the static solution energy from I₂ gas from 6.58 to 7.75 eV, a spread of 17% of RPBE's value.", "log₁₀ of the solubility in this form": {"under I₂": {"100 °C": {"RPBE": -95.4, "r²SCAN": -108.4, "PBEsol": -92.8}, "400 °C": {"RPBE": -54.3, "r²SCAN": -61.5, "PBEsol": -52.9}, "800 °C": {"RPBE": -35.1, "r²SCAN": -39.7, "PBEsol": -34.3}}, "under HI and H₂": {"100 °C": {"RPBE": -96.6, "r²SCAN": -110.1, "PBEsol": -94.6}, "400 °C": {"RPBE": -55.1, "r²SCAN": -62.6, "PBEsol": -54.1}, "800 °C": {"RPBE": -35.8, "r²SCAN": -40.5, "PBEsol": -35.2}}}, "RPBE's lowest form": {"form": "The guest is on a site of Ni, 0.02 Å from its centre. Site with no atom of its own within 0.7 Å: Ni (3.5 Å from the guest). An atom of Ni (3.7 Å from the guest) lies off the sites, or shares one. An atom of Ni (3.7 Å from the guest) lies off the sites, or shares one.", "guest's nearest atoms' distances, Å": {"Ni": [2.57, 2.57, 2.61, 2.61, 2.61, 2.61, 2.63, 2.63, 2.63, 2.63, 2.63, 2.63]}, "guest's Bader charge, e": -0.03, "guest's Bader volume, Å³": 18.0, "guest's moment, μB": 0.03, "change in the cell's moment, μB": -3.1, "quanta of the guest's vibrations, meV": [15, 15, 16], "relaxation volume, Å³": 32.3, "strain energy of the fixed cell, eV": 0.47, "atoms around the guest (x y z from it, Å)": "Ni -1.58 -2.02 0.00; Ni -1.58 2.02 0.00; Ni 1.85 0.00 -1.84; Ni 1.85 0.00 1.84; Ni -1.90 0.00 -1.79; Ni -1.90 0.00 1.79; Ni 0.04 1.85 -1.86; Ni 0.04 -1.85 -1.86; Ni 0.04 1.85 1.86; Ni 0.04 -1.85 1.86; Ni 1.87 1.85 0.00; Ni 1.87 -1.85 0.00"}, "other low forms": [{"static energy over that form, eV": {"RPBE": 0.02, "r²SCAN": 0.0, "PBEsol": 0.05}, "in RPBE": {"form": "The guest is on a site of Ni, 0.0 Å from its centre. Site with no atom of its own within 0.7 Å: Ni (2.5 Å from the guest). An atom of Ni (2.8 Å from the guest) lies off the sites, or shares one. An atom of Ni (2.8 Å from the guest) lies off the sites, or shares one.", "guest's nearest atoms' distances, Å": {"Ni": [2.59, 2.62, 2.62, 2.62, 2.62, 2.63, 2.63, 2.71, 2.71, 2.71, 2.71, 2.79, 2.79]}, "guest's Bader charge, e": 0.02, "guest's Bader volume, Å³": 18.3, "guest's moment, μB": 0.04, "change in the cell's moment, μB": -2.9, "quanta of the guest's vibrations, meV": [13, 14, 14], "relaxation volume, Å³": 32.6, "strain energy of the fixed cell, eV": 0.48, "atoms around the guest (x y z from it, Å)": "Ni 0.00 1.83 -1.83; Ni -1.85 0.01 -1.85; Ni 1.85 0.01 -1.85; Ni -1.85 1.85 -0.01; Ni 1.85 1.85 -0.01; Ni 0.00 -1.86 -1.85; Ni 0.00 1.85 1.86; Ni -1.95 0.22 1.87; Ni 1.95 0.22 1.87; Ni -1.95 -1.87 -0.22; Ni 1.95 -1.87 -0.22; Ni -1.03 -1.83 1.83; Ni 1.03 -1.83 1.83"}}, {"static energy over that form, eV": {"RPBE": 0.11, "r²SCAN": 0.18, "PBEsol": 0.16}, "in RPBE": {"form": "The guest is on a site of Ni, 0.36 Å from its centre. Site with no atom of its own within 0.7 Å: Ni (2.8 Å from the guest). An atom of Ni (2.3 Å from the guest) lies off the sites, or shares one. An atom of Ni (3.5 Å from the guest) lies off the sites, or shares one.", "guest's nearest atoms' distances, Å": {"Ni": [2.32, 2.42, 2.45, 2.45, 2.49, 2.58, 2.58, 2.68, 2.68, 2.8, 3.02, 3.02]}, "guest's Bader charge, e": 0.02, "guest's Bader volume, Å³": 17.5, "guest's moment, μB": 0.02, "change in the cell's moment, μB": -3.5, "quanta of the guest's vibrations, meV": [16, 17, 25], "relaxation volume, Å³": 32.8, "strain energy of the fixed cell, eV": 0.48, "atoms around the guest (x y z from it, Å)": "Ni -0.75 2.20 0.00; Ni 1.85 -1.56 0.00; Ni -0.09 -1.54 -1.90; Ni -0.09 -1.54 1.90; Ni -1.95 -1.55 0.00; Ni 1.76 0.35 -1.85; Ni 1.76 0.35 1.85; Ni -1.94 0.41 -1.80; Ni -1.94 0.41 1.80; Ni 1.73 2.20 0.00; Ni 0.03 2.18 -2.09; Ni 0.03 2.18 2.09; Ni -0.07 -3.25 0.00"}}]}, "at a vacancy": {"lone vacancy's formation energy, eV": {"RPBE": 1.36, "r²SCAN": 1.52, "PBEsol": 1.6}, "solution energy, with the making of the vacancy, eV": {"from I₂ gas": {"static": {"RPBE": 2.72, "r²SCAN": 3.01, "PBEsol": 1.93}, "with zero-point energies": {"RPBE": 2.74, "r²SCAN": 3.02, "PBEsol": 1.94}}, "from HI, leaving H₂": {"static": {"RPBE": 2.76, "r²SCAN": 3.09, "PBEsol": 2.01}, "with zero-point energies": {"RPBE": 2.78, "r²SCAN": 3.1, "PBEsol": 2.03}}}, "binding energy, eV": {"static": {"RPBE": 5.42, "r²SCAN": 6.27, "PBEsol": 6.25}, "with zero-point energies": {"RPBE": 5.42, "r²SCAN": 6.27, "PBEsol": 6.25}}, "agreement": "RPBE, r²SCAN and PBEsol put the static binding energy from 5.42 to 6.27 eV, a spread of 16% of RPBE's value.", "log₁₀ of the vacancies per host atom that would trap half of the guests": {"100 °C": {"RPBE": -71.8, "r²SCAN": -83.2, "PBEsol": -83.2}, "400 °C": {"RPBE": -39.1, "r²SCAN": -45.5, "PBEsol": -45.5}, "800 °C": {"RPBE": -24.0, "r²SCAN": -28.0, "PBEsol": -28.0}}, "log₁₀ of the solubility in this form, with vacancies in equilibrium": {"under I₂": {"100 °C": {"RPBE": -41.9, "r²SCAN": -45.7, "PBEsol": -31.1}, "400 °C": {"RPBE": -25.3, "r²SCAN": -27.4, "PBEsol": -19.3}, "800 °C": {"RPBE": -17.5, "r²SCAN": -18.9, "PBEsol": -13.8}}, "under HI and H₂": {"100 °C": {"RPBE": -43.1, "r²SCAN": -47.4, "PBEsol": -32.9}, "400 °C": {"RPBE": -26.2, "r²SCAN": -28.6, "PBEsol": -20.5}, "800 °C": {"RPBE": -18.2, "r²SCAN": -19.7, "PBEsol": -14.7}}}, "in RPBE": {"form": "The guest is on a site of Ni, 0.0 Å from its centre.", "guest's nearest atoms' distances, Å": {"Ni": [2.61, 2.61, 2.61, 2.61, 2.61, 2.61, 2.61, 2.61, 2.61, 2.61, 2.61, 2.61]}, "guest's Bader charge, e": -0.03, "guest's Bader volume, Å³": 17.9, "guest's moment, μB": 0.03, "change in the cell's moment, μB": -3.4, "quanta of the guest's vibrations, meV": [16, 16, 16], "relaxation volume, Å³": 10.7, "strain energy of the fixed cell, eV": 0.05, "atoms around the guest (x y z from it, Å)": "Ni -1.84 -1.84 0.00; Ni -1.84 1.84 0.00; Ni 1.84 -1.84 0.00; Ni 1.84 1.84 0.00; Ni 0.00 -1.84 -1.84; Ni 0.00 1.84 -1.84; Ni -1.84 0.00 -1.84; Ni 1.84 0.00 -1.84; Ni 0.00 -1.84 1.84; Ni 0.00 1.84 1.84; Ni -1.84 0.00 1.84; Ni 1.84 0.00 1.84"}}}, "notes_on_the_results": {"doubts": ["In the lowest interstitial at least one of the host's atoms has left its own site, which may take a high barrier. The values assume that such an atom stays near, though it may go off altogether and leave the guest with a vacancy. By the quicker settings, the guest in the undisturbed crystal lies about 0.8 eV higher, and would have a higher solution energy, a stronger binding to vacancies and perhaps a lower barrier, by up to that much.", "The fixed cell holds 0.47 eV of strain with the lowest interstitial, and in a larger one its energy would probably be lower by half of that or more."]}, "run_times": ["a perfect crystal, relaxed in r²SCAN in VASP, 2 runs (1 atoms): 64 to 125 s each on 32 vCPUs (AMD EPYC).", "a perfect crystal, relaxed in PBEsol in VASP, 2 runs (1 atoms): 43 to 77 s each on 32 vCPUs (AMD EPYC, Intel Xeon).", "a perfect crystal, relaxed in RPBE in VASP, 3 runs (1 atoms): 54 to 93 s each on 32 vCPUs (AMD EPYC).", "a reference gas, relaxed in r²SCAN in VASP, with its vibrations, 3 runs (2 atoms): 191 to 381 s each on 16 vCPUs (AMD EPYC, Intel Xeon).", "a reference gas, relaxed in PBEsol in VASP, with its vibrations, 3 runs (2 atoms): 65 to 195 s each on 16 vCPUs (AMD EPYC).", "a reference gas, relaxed in RPBE in VASP, with its vibrations, 3 runs (2 atoms): 65 to 102 s each on 16 vCPUs (AMD EPYC).", "single points in RPBE in VASP, with Bader charges by critic2, and RPBE's levels on the fine mesh, 7 runs (107 to 109 atoms): 2,336 to 6,688 s each on 32 vCPUs (AMD EPYC, Intel Xeon).", "a r²SCAN single point in VASP, on the coarse mesh, 7 runs (107 to 109 atoms): 4,050 to 8,643 s each on 16 vCPUs (AMD EPYC, Intel Xeon).", "a PBEsol single point in VASP, on the coarse mesh, 7 runs (107 to 109 atoms): 1,786 to 3,934 s each on 16 vCPUs (AMD EPYC, Intel Xeon).", "a search for forms and paths with the learned potential PET-OMat-S 1.0, which only proposes structures (109 atoms): 780 s on 8 vCPUs (AMD EPYC).", "a search for forms and paths with the learned potential PET-MAD-S 1.6, which only proposes structures (109 atoms): 2,042 s on 8 vCPUs (AMD EPYC).", "the choice of the next runs, with any further paths from the learned potential PET-OMat-S 1.0, 19 runs: 2 to 11 s each on 4 vCPUs (AMD EPYC).", "a RPBE single point in VASP, to screen a proposed structure, 44 runs (109 atoms): 1,236 to 2,999 s each on 16 vCPUs (AMD EPYC, Intel Xeon).", "a RPBE relaxation in VASP, with the guest's force constants, 5 runs (108 to 109 atoms): 2,297 to 2,672 s each on 32 vCPUs (AMD EPYC, Intel Xeon).", "a RPBE search for a saddle in VASP, with the guest's force constants and a descent to its ends, 4 runs (109 atoms): 1,557 to 6,527 s each on 32 vCPUs (AMD EPYC, Intel Xeon).", "a search for single sites' forms with the learned potential PET-MAD-S 1.6, which only proposes structures (107 atoms): 148 s on 4 vCPUs (AMD EPYC).", "a search for single sites' forms with the learned potential PET-OMat-S 1.0, which only proposes structures (107 atoms): 85 s on 4 vCPUs (AMD EPYC).", "a RPBE relaxation in VASP (107 atoms): 1,691 s on 32 vCPUs (AMD EPYC).", "a search for the guest's forms at a vacancy with the learned potential PET-OMat-S 1.0, which only proposes structures (108 atoms): 133 s on 8 vCPUs (AMD EPYC).", "a search for the guest's forms at a vacancy with the learned potential PET-MAD-S 1.6, which only proposes structures (108 atoms): 286 s on 8 vCPUs (AMD EPYC)."]}